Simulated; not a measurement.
{"material": "Fm-3m Pd(100) on I4mm BaSrTi₂O₆(110) [perovskite (100)]", "family": "metals on semiconductors and insulators", "design": {"substrate": "BaSrTi2O6", "film": "Pd", "fit": 1}, "method": "One abrupt interface between two stoichiometric slabs in vacuum, at 0 K, with the film strained to the substrate. Indices are on the axes of each space group's standard setting. Each crystal was relaxed beforehand in r²SCAN+rVV10 in VASP. The learned potential PET-MAD ranked its faces and endings, and with D3 chose the arrangement, and but for magnetic metals and some other magnets set the film's thinning and inner displacements and each slab's far face, which DFT holds as they are. r²SCAN+rVV10 in our DFT code (PAW, 480 eV, dipole correction) relaxed up to 6 Å on each side of the interface, and the same atoms of each slab alone, for up to three pairs of endings. The values are those of the pair with the highest work of separation less the cost of its two cuts, which is the potential's less what the bare slabs gain in DFT. Band edges are those of the unstrained bulk crystals in HSE06, plus any spin–orbit shift from r²SCAN in VASP, lined up by the atoms' potentials in each slab's middle, and followed to the interface along any field there.", "check_against_measurements": {"summary": "The barriers were compared with published measurements on 249 pairs, whatever face was measured and with a pair's two barriers related by its measured gap, and were 0.45 eV off for electrons and 0.53 for holes (root mean square), with the largest misses on wide gaps. Their differences between two substrates under one metal beat predicting none, though for electrons only narrowly without the gaps of over 5 eV, but those between two metals on one substrate didn't: they were 0.44 eV off against 0.38, though 70% of those measured at 0.2 eV or more had the right sign. The works were compared with those of 62 pairs, mostly from liquid drops on ceramics or glass and then raised by 28% (the median by which the solid metals' calculated surface energies exceed their liquids' measured surface tensions), and were 0.76 J/m² too high on average, most of all on nitrides, SiC and diamond, and their differences were worse than predicting none (1.04 against 0.54 J/m²). The dipole is unchecked. Where two metals' barriers were calculated to differ by 0.65 eV or more, the measured difference was typically a third of that, so a ranking of metals is the calculation's, and may not hold in real contacts. The 25 electron barriers that were calculated at 0.6 eV or less, with 1.5 eV or more for holes, were 0.5 eV too low on average. About a fifth of the library was added after this comparison: most of its magnets, ordered alloys and semimetals, every crystal of over 24 atoms, and those with Pr, Nd or a noble gas. Eleven electron barriers with those metals, seven of them Cr's, were then 0.77 eV off, or 0.43 without Cr on BN, which was 2.2 eV too low. Three more were stopped unfinished.", "properties": {"electron barrier": {"bar": "missed, with an error in a change of substrate of 0.63 eV, against a bar of 0.40 and 1.31 for predicting no change", "least_change_taken_as_resolved": "0.65 eV"}, "hole barrier": {"bar": "missed, with an error in a change of substrate of 0.80 eV, against a bar of 0.40 and 1.71 for predicting no change", "least_change_taken_as_resolved": "0.8 eV"}}, "failed": {"a barrier's change between two metals on one substrate": "an error of 0.44 eV, against a bar of 0.40 and 0.38 for predicting no change", "work of separation": "an error in a change of 1.04 J/m², against a bar of 0.45 and 0.54 for predicting no change"}}, "known_limit": "Against measurements of liquid metals on crystals with a gap, this method's works of separation did worse than predicting no change. They are those of ideal, clean faces, and can be many times the measured ones, above all on diamond, SiC and nitrides. Our DFT code often warns that a k-mesh, which is shifted off Γ, lacks the crystal's symmetry. For 107 bulk crystals with that warning, the HSE06 gaps were within 0.1 eV of VASP's. Its effect on the slabs is untested.", "warnings": ["BaSrTi₂O₆ is a small ordered cell, which stands for a crystal whose mixed atoms are usually disordered. Its gap and band edges may differ from a random one's by a few tenths of an eV.", "Nothing tests how far the two crystals would react in time, or whether this interface could be grown. Other faces, endings or oxygen contents can give very different values."], "substrate": {"formula": "BaSrTi2O6", "space_group": "I4mm", "lattice_lengths_A": [5.577, 5.577, 7.928], "face": "(110)", "cells_in_the_ending": 1, "outer_planes_before_relaxing": "Ti₂O₄, BaSrO₂ at 2.0 Å", "on_the_relaxed_bare_face": "each element's outermost atom lies at a depth of 0.0 Å for O, 0.1 Å for Ti, 1.8 Å for Sr and 1.9 Å for Ba", "hse06_gap_eV": 3.31, "r2scan_rvv10_gap_without_spin_orbit_coupling_eV": 2.23, "spin_orbit_coupling_included": true, "bare_ionisation_energy_eV": 7.32, "bare_electron_affinity_eV": 4.01}, "film": {"formula": "Pd", "space_group": "Fm-3m", "lattice_lengths_A": [3.897, 3.897, 3.897], "face": "(100)", "cells_in_the_ending": 1, "outer_planes_before_relaxing": "Pd, Pd at 1.9 Å", "note": "The lattice lengths are the unstrained crystal's, and the bare levels the strained film's.", "bare_work_function_eV": 5.13}, "fit": "4 cells of Pd(100) on 1 of BaSrTi₂O₆(110), with [01-1] along [1-11], in 31.3 Å² and 74 atoms; the film is strained by +1.7% and +1.2% in the plane and −2.3% along its normal", "values": {"electron_barrier_eV": 0.53, "hole_barrier_eV": 2.78, "work_of_separation_J_per_m2": 1.93, "shortest_distance_across_A": 2.14, "interface_dipole_eV": 0.59}, "standard_errors": {}, "definitions": {"electron_barrier_eV": "The substrate's conduction edge less the Fermi level.", "hole_barrier_eV": "The Fermi level less the substrate's valence edge.", "work_of_separation_J_per_m2": "The energy to part the interface into two relaxed slabs, with the film still strained.", "shortest_distance_across_A": "The shortest distance between an atom of the substrate and one of the film.", "interface_dipole_eV": "How far joining raises the film's levels against the substrate's, from where a common vacuum level puts them."}, "search": ["the learned potential PET-MAD, with D3's dispersion, relaxed 32 placings of 2 pairs of endings, and has a work of separation of 1.96 J/m² for this one", "BaSrTi₂O₆ ends, before relaxing and in one cell of its face, in Ti₂O₄, BaSrO₂ at 2.0 Å", "BaSrTi₂O₆'s indices are on its ordered cell's axes, and its (110) is the (100) face of its parent perovskite"], "other_endings": ["in the same DFT with BaSrTi₂O₆ ending in BaSrO₂, Ti₂O₄ at 2.0 Å, which ranks 0.78 J/m² behind: electron barrier 1.27 eV, hole barrier 2.03 eV, dipole +2.99 eV and work of separation 1.16 J/m², with a bare ionisation energy of 4.17 eV for BaSrTi₂O₆ and Pd–O nearest across (its joined cell's furthest atom, of Sr, moved 0.27 Å)"], "bonding": "shortest distance across 2.14 Å (Pd–O, the film's atom first); contacts within 1.17 times their covalent radii and 0.7 Å of both atoms' shortest: Pd–O 12.8 per nm² at 2.14 Å", "structure": {"cell_A": [[5.592, 0.0, 0.0], [-0.029, 5.591, 0.0], [0.0, 0.0, 43.2]], "symbols": "Ba Sr O O O Ti Ti O O O Ba Sr O O O Ti Ti O O O Ba Sr O O O Ti Ti O O O Ba Sr O O O Ti Ti O O O Ba Sr O O O Ti Ti O O O Pd Pd Pd Pd Pd Pd Pd Pd Pd Pd Pd Pd Pd Pd Pd Pd Pd Pd Pd Pd Pd Pd Pd Pd", "substrate_atoms": 50, "positions_from_the_learned_potential_A": [[2.77, 2.82, 6.97], [0.0, 0.01, 7.25], [2.72, 0.03, 6.98], [5.54, 2.87, 6.98], [1.34, 4.23, 8.92], [2.79, 0.01, 8.88], [-0.01, 2.8, 8.88], [4.12, 4.24, 8.9], [1.35, 1.45, 8.9], [4.15, 1.43, 8.89], [5.57, 0.02, 10.93], [2.78, 2.81, 10.93], [5.51, 2.84, 10.91], [2.75, 0.06, 10.91], [4.13, 1.45, 12.86], [-0.01, 2.79, 12.86], [2.77, 5.59, 12.86], [1.33, 1.46, 12.86], [4.11, 4.25, 12.86], [1.32, 4.25, 12.87], [2.76, 2.82, 14.83], [5.58, 0.01, 14.83], [2.74, 0.05, 14.83], [5.53, 2.85, 14.83], [1.32, 4.25, 16.8], [2.77, 5.59, 16.81], [-0.01, 2.79, 16.81], [4.11, 4.25, 16.81], [1.33, 1.46, 16.81], [4.13, 1.45, 16.81], [5.57, 0.02, 18.78], [2.77, 2.8, 18.78], [5.52, 2.84, 18.78], [2.75, 0.06, 18.78], [4.15, 1.47, 20.74], [5.55, 2.77, 20.72], [2.74, 5.56, 20.72], [1.34, 1.47, 20.74], [4.11, 4.27, 20.75], [1.34, 4.26, 20.75], [2.75, 2.83, 22.71], [5.55, 0.02, 22.75], [2.76, 0.05, 22.72], [5.54, 2.85, 22.72], [1.32, 4.26, 24.61], [2.75, 0.03, 24.63], [5.53, 2.83, 24.64], [4.14, 4.25, 24.61], [1.33, 1.43, 24.61], [4.17, 1.43, 24.61], [2.72, 2.82, 36.23], [1.31, 4.22, 34.36], [2.72, 2.82, 32.47], [1.31, 4.22, 30.59], [2.72, 2.82, 28.7], [1.31, 4.21, 26.76], [5.51, 2.82, 36.23], [4.11, 4.22, 34.36], [5.51, 2.82, 32.47], [4.11, 4.22, 30.59], [5.52, 2.82, 28.69], [4.11, 4.21, 26.75], [2.73, 0.03, 36.23], [1.33, 1.43, 34.36], [2.73, 0.03, 32.47], [1.33, 1.43, 30.59], [2.73, 0.03, 28.69], [1.32, 1.42, 26.75], [5.53, 0.03, 36.23], [4.12, 1.43, 34.36], [5.53, 0.03, 32.47], [4.12, 1.43, 30.59], [5.53, 0.03, 28.7], [4.11, 1.41, 26.75]], "relaxed_positions_A": [[2.77, 2.82, 6.97], [0.0, 0.01, 7.25], [2.72, 0.03, 6.98], [5.54, 2.87, 6.98], [1.34, 4.23, 8.92], [2.79, 0.01, 8.88], [-0.01, 2.8, 8.88], [4.12, 4.24, 8.9], [1.35, 1.45, 8.9], [4.15, 1.43, 8.89], [5.57, 0.02, 10.93], [2.78, 2.81, 10.93], [5.51, 2.84, 10.91], [2.75, 0.06, 10.91], [4.13, 1.45, 12.86], [-0.01, 2.79, 12.86], [2.77, 5.59, 12.86], [1.33, 1.46, 12.86], [4.11, 4.25, 12.86], [1.32, 4.25, 12.87], [2.76, 2.82, 14.83], [5.58, 0.01, 14.83], [2.74, 0.05, 14.83], [5.53, 2.85, 14.83], [1.32, 4.25, 16.8], [2.77, 5.59, 16.81], [-0.01, 2.79, 16.81], [4.11, 4.25, 16.81], [1.33, 1.46, 16.81], [4.13, 1.45, 16.81], [5.57, 0.02, 18.78], [2.77, 2.8, 18.78], [5.52, 2.84, 18.78], [2.75, 0.06, 18.78], [4.14, 1.47, 20.74], [5.56, 2.77, 20.74], [2.75, 5.56, 20.74], [1.34, 1.48, 20.74], [4.11, 4.27, 20.75], [1.33, 4.26, 20.75], [2.74, 2.82, 22.72], [5.56, 0.02, 22.76], [2.75, 0.05, 22.71], [5.53, 2.85, 22.71], [1.32, 4.25, 24.61], [2.75, 0.03, 24.64], [5.53, 2.83, 24.64], [4.15, 4.26, 24.61], [1.33, 1.43, 24.61], [4.16, 1.43, 24.61], [2.73, 2.82, 36.24], [1.32, 4.22, 34.37], [2.73, 2.82, 32.49], [1.32, 4.22, 30.6], [2.73, 2.82, 28.7], [1.32, 4.21, 26.75], [5.52, 2.82, 36.24], [4.12, 4.22, 34.37], [5.52, 2.82, 32.49], [4.12, 4.22, 30.6], [5.52, 2.82, 28.7], [4.12, 4.21, 26.75], [2.74, 0.03, 36.24], [1.34, 1.42, 34.37], [2.74, 0.02, 32.49], [1.34, 1.42, 30.6], [2.74, 0.02, 28.7], [1.34, 1.41, 26.75], [5.54, 0.03, 36.24], [4.13, 1.42, 34.37], [5.54, 0.02, 32.49], [4.13, 1.42, 30.6], [5.54, 0.02, 28.7], [4.13, 1.42, 26.76]], "largest_force_eV_per_A": 0.037}, "run_times": ["structure search with the learned potential PET-MAD and D3 (74 atoms): 159 s on 16 vCPUs (AMD EPYC).", "r²SCAN+rVV10 potentials and edges of a bulk crystal in our DFT code (10 atoms): 10 s on 16 vCPUs (AMD EPYC).", "HSE06 band edges of a bulk crystal in our DFT code (10 atoms): 11 s on 16 vCPUs (AMD EPYC).", "r²SCAN+rVV10 relaxation of a slab in our DFT code, 5 runs (24 to 74 atoms): 31 to 441 s each on 16 vCPUs (AMD EPYC).", "r²SCAN+rVV10 single point of a slab in our DFT code, 5 runs (24 to 74 atoms): 39 to 184 s each on 16 vCPUs (AMD EPYC, Intel Xeon)."]}